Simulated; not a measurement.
{"series": "Adsorption of NEt3 on bare oxides", "what_changes": "the oxide", "about": "These values are gathered from the members' own records, and the series may have further members that aren't given here. A pair of members is compared in the methods that have both. The methods disagree on it if two put it in opposite orders, each by more than any stated margin, and it's otherwise too close to tell if one is within that margin. Signs are counted likewise. A percentage is null where the mean size is within the margin. Agreement between methods doesn't show that they're right.", "quantities": [{"quantity": "adsorption energy, in eV", "methods_and_checks": ["Plane-wave PAW DFT, with one adsorbate in a periodic slab's cell. A learned potential proposed the poses, r²SCAN+rVV10 relaxed the best, and the other functionals took its lowest structure, which they relaxed again on metals and left as it was elsewhere, so another form may be lower in them. Each value is for the lowest structure found in which the adsorbate stays whole, counted from the clean slab and the free adsorbate, and is negative for binding. A member that reacted in every start, or in effect in its lowest structure, is missing. Reactions weren't searched for and no barrier was calculated, so a member with no remark on a lower product may be only metastable too. Members can also differ in their cell, as each one's coverage shows, and unlike surfaces in their slab's thickness and in how fully they're ended."], "members": [{"member": "bare Cu₂O(111)", "note": "0.8 per nm²; N bonded to the surface's Cu at 1.98 Å; counted from another form of the clean slab, 0.12 eV below its first in r²SCAN+rVV10", "r²SCAN+rVV10": -1.8, "rev-vdW-DF2": -1.52, "RPBE-D3": -1.97, "HSE06-D3": -1.87, "ωB97M-V": -1.93}, {"member": "bare α-MoO₃(010)", "note": "0.8 per nm²; no bond to the surface; its own record has a doubt", "r²SCAN+rVV10": -0.79, "rev-vdW-DF2": -0.76, "RPBE-D3": -0.7, "HSE06-D3": -0.43}, {"member": "bare monoclinic WO₃(001)", "note": "0.9 per nm²; N bonded to the surface's W at 2.69 Å", "r²SCAN+rVV10": -0.87, "rev-vdW-DF2": -0.56, "RPBE-D3": -0.89, "HSE06-D3": -0.96, "ωB97M-V": -0.92}], "agreement": {"margin": 0.05, "all methods": {"on_each_member's_sign": {"agree": 3, "disagree": 0}, "on_each_pair's_order": {"agree": 2, "disagree": 1}}, "rev-vdW-DF2 against r²SCAN+rVV10": {"on_each_member's_sign": {"agree": 3, "disagree": 0}, "on_each_pair's_order": {"agree": 2, "disagree": 1}, "mean_difference": 0.207, "mean_absolute_difference_as_percent_of_the_mean_size": 17.9, "mean_absolute_difference_in_changes_between_members_as_percent_of_their_mean_size": 27.7}, "RPBE-D3 against r²SCAN+rVV10": {"on_each_member's_sign": {"agree": 3, "disagree": 0}, "on_each_pair's_order": {"agree": 3, "disagree": 0}, "mean_difference": -0.0333, "mean_absolute_difference_as_percent_of_the_mean_size": 8.1, "mean_absolute_difference_in_changes_between_members_as_percent_of_their_mean_size": 25.7}, "HSE06-D3 against r²SCAN+rVV10": {"on_each_member's_sign": {"agree": 3, "disagree": 0}, "on_each_pair's_order": {"agree": 3, "disagree": 0}, "mean_difference": 0.0667, "mean_absolute_difference_as_percent_of_the_mean_size": 15.0, "mean_absolute_difference_in_changes_between_members_as_percent_of_their_mean_size": 44.6}, "ωB97M-V against r²SCAN+rVV10": {"on_each_member's_sign": {"agree": 2, "disagree": 0}, "on_each_pair's_order": {"agree": 1, "disagree": 0}, "mean_difference": -0.09, "mean_absolute_difference_as_percent_of_the_mean_size": 6.7, "mean_absolute_difference_in_changes_between_members_as_percent_of_their_mean_size": 8.6}}}]}